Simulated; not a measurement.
{"title": "Diffusion of Al through V₂N, as an interstitial", "series": ["Al in conducting nitrides, between the sites", "Guests in V₂N, between the sites"], "method": "Plane-wave PAW DFT in our DFT code, in a neutral periodic cell of the ideal crystal, of fixed size, at 0 K, with no zero-point energy or spin–orbit coupling. The learned potential PET-MAD-S 1.6 proposed starting structures, and gives none of the values. r²SCAN relaxed them with quicker settings: a 2×2×2 k-mesh, a smearing of 0.2 eV, coarser grids, larger cores for a host's late metals, and plane waves that fade out around 390 eV. r²SCAN's energies are single points at those structures, on a 6×6×6 mesh (interpolated from a coarser one) with that cutoff at 510 eV and a search for lower electronic and magnetic states, and are extrapolated from a smearing of 0.1 eV to none. PBEsol, RPBE and optB86b-vdW gave single points on the coarse mesh, with spin only where r²SCAN has moments and with those structures stretched to each one's own lattice, and take r²SCAN's correction for the mesh. HSE06 did likewise at r²SCAN's lattice, for r²SCAN's lowest form and highest saddle alone, though a hybrid on so coarse a mesh is unreliable in a conductor.", "search": "The potential found 35 forms and tried 94 paths between them. r²SCAN then made 28 relaxations, screened the saddles that could matter by single points, and made 14 climbing-image elastic bands, from bent starts. No saddle's vibrations were calculated. The search lets the guest push out a host atom that stays near, but adds no other defect to the ideal crystal. This is diffusion through the perfect lattice, while in a real film grain boundaries are often much faster.", "definitions": "The migration barrier is the highest saddle of the lowest path found on which the guest can travel without end, over the defect's lowest form. The highest saddle over the guest's own element is the solution energy plus the barrier. The guest comes from face-centred cubic Al. A relaxation volume is by how much the defect would swell the crystal at a fixed shape (which the bulk modulus also assumes), and directions are on the conventional cell's three axes.", "known_errors": "Interstitials' barriers in compounds haven't been checked against measurements. In tests, a final mesh 1.6 times as dense moved 9 barriers by 0.01 eV on average (0.4% of their size, and 0.03 eV at most), and 21 vacancies' formation energies by 0.03 eV on average (1.4% of their size, and 0.13 eV at most). Cells of twice the size moved 14 barriers by 0.09 eV on average (3.0% of their size, and 0.39 eV at most), and 12 vacancies' formation energies by 0.07 eV on average (2.3% of their size, and 0.29 eV at most). VASP in our DFT code's place moved 7 barriers by 0.01 eV on average (0.3% of their size, and 0.02 eV at most), and 4 vacancies' formation energies by 0.01 eV on average (0.3% of their size, and 0.02 eV at most). The search can miss a lower path or form. Of 53 routes that a test searched again, twice as hard and with other potentials, 4 ended with a saddle or a resting form over 0.1 eV lower, and 2 with one that much higher, by up to 23% of the barrier. ", "host": {"name": "V₂N", "structure": "ε-Fe₂N type, a hexagonal metal with half its octahedral holes filled", "space_group": "P-31m (162)", "r²SCAN lattice constants, Å": [4.876, 4.876, 4.515], "r²SCAN bulk modulus, GPa": 287, "supercell": "108 sites, at least 10.75 Å from their images", "formation energy, eV per atom": {"r²SCAN": -1.1, "PBEsol": -1.12, "RPBE": -0.85, "optB86b-vdW": -1.1}, "r²SCAN mean Bader charges, e": {"V": 0.89, "N": -1.79}, "r²SCAN chemical potentials, in eV from the pure elements'": {"V-rich": {"V": 0.0, "N": -3.29}, "N-rich": {"V": -1.64, "N": 0.0}}}, "values": {"migration barrier, eV": {"r²SCAN": 1.69, "PBEsol": 1.41, "RPBE": 1.56, "optB86b-vdW": 1.4, "HSE06": 1.94}, "solution energy, eV": {"r²SCAN": 5.29, "PBEsol": 5.38, "RPBE": 5.09, "optB86b-vdW": 5.13}, "highest saddle over the guest's own element, eV": {"r²SCAN": 6.97, "PBEsol": 6.8, "RPBE": 6.65, "optB86b-vdW": 6.53}, "directions": "That barrier is for travel within the (0 0 1) plane or any equivalent.", "migration barrier in all three dimensions, eV": {"r²SCAN": 1.84, "PBEsol": 1.72, "RPBE": 1.73, "optB86b-vdW": 1.68}, "agreement": "r²SCAN, PBEsol, RPBE and optB86b-vdW put the migration barrier from 1.40 to 1.69 eV, a spread of 17% of r²SCAN's value."}, "rates": {"about": "Each is log₁₀ of a rate in s⁻¹, as ν exp(−E/kT) with that functional's energy. ν is 5 THz, the frequency in a sine-shaped well of the limiting hop's r²SCAN height, length and mass. That leaves out the entropy and the number of equivalent hops, which can add two or more decades, and an error of 0.1 eV is 0.75 decades at 400 °C.", "one interstitial's passages over the highest saddle": {"100 °C": {"r²SCAN": -10.1, "PBEsol": -6.4, "RPBE": -8.4, "optB86b-vdW": -6.2}, "400 °C": {"r²SCAN": 0.1, "PBEsol": 2.1, "RPBE": 1.0, "optB86b-vdW": 2.2}, "800 °C": {"r²SCAN": 4.8, "PBEsol": 6.1, "RPBE": 5.4, "optB86b-vdW": 6.1}}}, "the lowest form, in r²SCAN": {"form": "The guest lies off the sites, 1.1 Å from the nearest. Empty or shared sites: N (1.1 Å from the guest), V (1.5 Å from the guest). An atom of V (2.2 Å from the guest) lies off the sites, 1.92 Å from an atom of N. An atom of N (3.2 Å from the guest) lies off the sites, 1.95 Å from an atom of V.", "guest's nearest atoms' distances, Å": {"V": [2.19, 2.22, 2.28, 2.63, 2.68, 2.69, 2.76, 2.76, 2.83]}, "guest's Bader charge, e": 0.53, "guest's Bader volume, Å³": 10.6, "guest's moment, μB": 0.0, "relaxation volume, Å³": 17.3, "atoms around the guest (x y z from it, Å)": "V -0.77 2.04 -0.28; V -0.74 -2.08 0.12; V 2.23 -0.37 -0.26; V -1.51 -0.13 2.15; V 0.94 1.33 2.13; V -1.49 -0.07 -2.24; V 0.95 1.29 -2.24; V 0.93 -1.54 2.10; V 0.93 -1.50 -2.22; N -2.37 1.37 -1.20; V -3.04 -0.13 -0.05; N -2.37 -1.59 1.12; N 0.16 2.86 1.18; N 2.63 1.31 -1.18; N 0.14 -0.11 3.19; V 1.77 2.70 -0.04; N 0.17 -3.06 -1.22; N 2.64 -1.62 1.15; N 0.13 -0.11 -3.40"}, "the highest saddle, in r²SCAN": {"on a hop in which": "the guest moves 1.52 Å and an atom of V moves 1.26 Å", "guest's nearest atoms' distances, Å": {"N": [1.96, 2.28], "V": [2.24, 2.28, 2.36, 2.37, 2.52]}, "guest's Bader charge, e": 1.16, "guest's Bader volume, Å³": 8.0, "guest's moment, μB": 0.0, "relaxation volume, Å³": 13.0, "atoms around the guest (x y z from it, Å)": "N -0.55 0.59 -1.79; V -0.05 -1.58 -1.60; N -0.60 -2.16 0.37; V 1.17 0.81 1.78; V 0.27 2.25 -0.65; V -1.41 -0.84 1.70; V -2.29 0.71 -0.77; N 1.85 -0.81 -1.88; V 1.05 -2.10 1.48; V 2.65 0.63 -0.65; V -1.33 1.98 1.52; N 1.91 2.11 0.46; N -0.58 0.65 2.78; V 1.03 0.64 -2.94; V -2.31 -2.16 -0.64; N 1.87 -0.76 2.72"}, "path": {"about": "Energies here are r²SCAN's with the quicker settings, over form A, which is the lowest with the final ones. These hops can be repeated without end, and each round advances the guest by 2.44 Å along [1 1 0] on average.", "forms": {"A": {"energy, eV": 0.0, "form": "The guest lies off the sites, 1.1 Å from the nearest. Empty or shared sites: N (1.1 Å from the guest), V (1.5 Å from the guest). An atom of V (2.2 Å from the guest) lies off the sites, 1.92 Å from an atom of N. An atom of N (3.2 Å from the guest) lies off the sites, 1.95 Å from an atom of V."}, "B": {"energy, eV": 0.89, "form": "The guest lies off the sites, 1.86 Å from the nearest."}, "C": {"energy, eV": 1.28, "form": "The guest is on a site of V, 0.66 Å from its centre. An atom of V (2.3 Å from the guest) lies off the sites, 2.14 Å from an atom of N."}}, "hops": [{"from": "B", "to": "C", "in which": "the guest moves 1.52 Å and an atom of V moves 1.26 Å", "top, eV": 1.64}, {"from": "C", "to": "B", "in which": "the guest moves 1.52 Å and an atom of V moves 1.26 Å", "top, eV": 1.64}]}, "run_times": ["r²SCAN relaxation of the perfect supercell, in our DFT code (108 atoms): 55 s on 16 vCPUs (AMD EPYC).", "r²SCAN single points at the full cutoff, on the fine mesh with a search for lower electronic states, and on the coarse mesh, in our DFT code, 6 runs (108 to 109 atoms): 657 to 1,148 s each on 16 vCPUs (AMD EPYC).", "single points in PBEsol, RPBE, optB86b-vdW, in our DFT code, 2 runs (108 to 109 atoms): 103 to 759 s each on 8 vCPUs (AMD EPYC).", "relaxations of a reference crystal or molecule in each functional, in our DFT code, 8 runs (1 to 9 atoms): 4 to 49 s each on 8 vCPUs (AMD EPYC).", "a search for forms and paths with the learned potential PET-MAD-S 1.6, which only proposes structures (109 atoms): 1,457 s on 8 vCPUs (AMD EPYC).", "a stretch of the search for the lowest path, which is many r²SCAN relaxations and elastic bands, in our DFT code, 3 runs (109 atoms): 2,338 to 3,458 s each on 16 vCPUs (AMD EPYC).", "single points in HSE06, in our DFT code (109 atoms): 48 s on one H200."]}